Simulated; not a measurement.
{"series": "Thermal ALD on η₂-CuAl(001) with AlCl3 and then H2", "what_changes": "the metal's precursor", "about": "These values are gathered from the members' own records, and the series may have further members that aren't given here. A pair of members is compared in the methods that have both. The methods disagree on it if two put it in opposite orders, each by more than any stated margin, and it's otherwise too close to tell if one is within that margin. Signs are counted likewise. A percentage is null where the mean size is within the margin. Agreement between methods doesn't show that they're right.", "quantities": [{"quantity": "the lowest temperature at which the precursor by itself goes on depositing its metal, or a carbide, nitride, oxide or phosphide of it, in K", "methods_and_checks": ["Our own mean-field simulations of thermal ALD on one face of the film, every 25 °C from 50 to 650 °C, with rate constants from plane-wave DFT: rev-vdW-DF2's structures and vibrations, and each functional's single points. Doses are 10 Pa of the precursor for 2 s and 100 Pa of each co-reactant for 10 s. optB88-vdW is close kin to rev-vdW-DF2, and RPBE has no dispersion, which can give a molecule a false barrier to landing. The model has only the film's own surface and buries free carbon only where a quantity says so, so it can miss the decomposition that ends a real window. It assumes that by-products never return, so that an uphill cycle can run, that a dose of Si or B limits itself, and that just one layer of a compound film can react in a cycle, and mixes freely. It also assumes that H and a co-reactant's own species don't crowd the precursor's, though in DFT's layers they do. Many windows rest on that, so a note gives rev-vdW-DF2's value with shared crowding where it differs. Each cycle has its own list of steps, whose choice can change a carbon-bearing precursor's growth hundreds of times, and decide whether there is any. A full layer can jam, since a step's products need their whole size in it, which can give a false lack of growth. Growth can be very sensitive to those sizes: making one residue 7% smaller cut one cycle's a hundredfold, and giving fragments that differ only in H their own sizes, in place of one, moved some onsets by over 200 K, in several functionals alike. Growth counts as the film's where it's near its composition, the precursor doesn't go on depositing with its residues, and no one foreign solid stays favoured, with over one atom a nm² of its foreign elements on the face, through all the doses (in unlimited growth, the precursor's) of the last cycle, or of most of the last ones where they swing. One usually is after some dose, so a real film may be impure. Growth doesn't count as self-limited where a longer dose of the precursor, or of a co-reactant with Al or Zn, was found to raise the deposit steeply, to several layers. All four functionals put every checked deposition from a halide, a carbonyl or RuO4 too far uphill, by about half of its enthalpy's mean size, so a lack of growth, or etching, may be false even where they agree. This model missed our pass mark against published processes (70% of each outcome right, and temperatures within 50 K, better than guessing their median and 75% in order). So did an earlier version, whose cases guided its changes. It ran at its own doses, on flat faces, and is fitted to no case, but wasn't built blind to any. Growth counted, self-limited or not, at any temperature that the paper tried, unless one foreign solid stayed favoured. The figures are rev-vdW-DF2's. Its new cases are too few for a pass. Of 6 processes that grew the metal, it grew it in 3, but all of those are just old cases with one more dose. In 6 that grew an oxide or a nitride, it grew no metal, but nothing else either. For 7 precursors, its temperatures of decomposition were a mean 219 K from the published ones (42% of the absolute temperature; +162 K with its sign), or 120 K (23%; +40 K) if their carbon can become graphite, against 85 K for guessing their median. Many of the published ones are only upper bounds, and one is disputed. On the old cases, which are no test of the changes, it grew the metal in 19 of the 24 that did (RPBE in 4, and rev-vdW-DF2 in 2 if every adsorbate crowds every other), and wrongly in 3 of the 11 that didn't. It was off by 78 K (16%; +58 K) in 18 lowest reported temperatures of growth, against 47 K for guessing, and by 267 K (50%; +255 K) in 8 of decomposition, or 126 K (24%; +37 K) with graphite, against 86 K. Temperatures outside 50 to 650 °C count as those ends, and without graphite 9 of the 15 precursors didn't decompose below 650 °C. Most of the processes that grew the metal burn the ligands of Ru, Rh or Ir, and none confirms the model's growth from a chloride, or of a silicide or an aluminide. The model also missed our pass mark on published processes for Co, Cu, Ni, Pt, W and four nitrides, with no silicide or aluminide among them. They were listed beforehand, but the model was then changed after runs on closely related cycles, and a few weren't calculated. In rev-vdW-DF2 it grew the metal in 13 of 15 that did (7 if every adsorbate crowds every other, and 4 in RPBE), though two of those were only a Cu precursor's own decomposition. The count stayed at 13 until more of nitrogen's steps were added, which made it 14, but that came after these results had been seen, so the gain is no test. It grew the metal in just 2 of 12 more that had been set aside as poorer tests. It grew a conducting nitride in 2 of 10 that did, and only from 450 °C. Of 28 that gave an oxide, another nitride or nothing, it wrongly grew the conductor in 11 (4 with that crowding), and nothing in 14. With O₂ or O₃ as the only co-reactant, all 12 processes of Co, Cu, Ni and W really gave oxides, but it gave the metal in 7. It was off by a mean 122 K (23% of the absolute temperature; +89 K with its sign) in 11 lowest reported temperatures of growth, most of all on the nitrides, against 79 K for guessing their median. In 11 temperatures of decomposition, many only bounds and none on Cu or Ni, it was off by 264 K (51%; +264 K), or 135 K (26%; +84 K) with graphite, against 66 K. Those figures count as 650 °C the 2 that didn't grow below that, and the 7 that didn't decompose (1 with graphite)."], "members": [{"member": "Cu(P(CH3)3)(acac)", "note": "No temperature can be given in rev-vdW-DF2, r²SCAN+rVV10 and optB88-vdW. Any metal from the precursor by itself grows at this compound face's rates, though it would soon cover the face, so such growth may be false. The precursor's carbon has no sink in the model's main runs, so any that stays shuts the face, and limits the growth by assumption. A lack of deposition by the precursor alone, or a window's upper end, is therefore no sign that it's stable. In the other limit, if its carbon can also become graphite with no barrier, which may be too easy, the precursor alone still stops up to 650 °C in rev-vdW-DF2. Other residues, or fragments that don't reach bare C, can still shut the face, so that is no sign of stability either. Near or below the simulated amounts of O*, DFT's layers rebuild the face or react, so their saturation is unsure, and a real face may go on reacting.", "RPBE": 898.0}, {"member": "Cu(P(CH3)3)Cp", "note": "No temperature can be given in rev-vdW-DF2, r²SCAN+rVV10, optB88-vdW and RPBE. As the precursor lands, a ligand already lets go of much of its hold on the metal, so its binding includes that, and its first barriers aren't those of the whole molecule. Whether a search finds such a form is partly chance, and can make similar precursors' binding differ by over 2 eV. The precursor's carbon has no sink in the model's main runs, so any that stays shuts the face, and limits the growth by assumption. A lack of deposition by the precursor alone, or a window's upper end, is therefore no sign that it's stable. In the other limit, if its carbon can also become graphite with no barrier, which may be too easy, the precursor alone first goes on depositing at 475 °C in rev-vdW-DF2. Only bare C atoms and chains become graphite, so any other fragments can jam the face, and delay that by over 100 K."}, {"member": "Cu(acac)2", "note": "No temperature can be given in rev-vdW-DF2, r²SCAN+rVV10 and optB88-vdW. Any metal from the precursor by itself grows at this compound face's rates, though it would soon cover the face, so such growth may be false. As the precursor lands, a ligand already lets go of much of its hold on the metal, so its binding includes that, and its first barriers aren't those of the whole molecule. Whether a search finds such a form is partly chance, and can make similar precursors' binding differ by over 2 eV. The precursor's carbon has no sink in the model's main runs, so any that stays shuts the face, and limits the growth by assumption. A lack of deposition by the precursor alone, or a window's upper end, is therefore no sign that it's stable. In the other limit, if its carbon can also become graphite with no barrier, which may be too easy, the precursor alone still stops up to 650 °C in rev-vdW-DF2. Other residues, or fragments that don't reach bare C, can still shut the face, so that is no sign of stability either. Near or below the simulated amounts of O*, DFT's layers rebuild the face or react, so their saturation is unsure, and a real face may go on reacting.", "RPBE": 923.0}, {"member": "Cu(dmap)2", "note": "With shared crowding, 548 K. Any metal from the precursor by itself grows at this compound face's rates, though it would soon cover the face, so such growth may be false. As the precursor lands, a ligand already lets go of much of its hold on the metal, so its binding includes that, and its first barriers aren't those of the whole molecule. Whether a search finds such a form is partly chance, and can make similar precursors' binding differ by over 2 eV. The precursor's carbon has no sink in the model's main runs, so any that stays shuts the face, and limits the growth by assumption. A lack of deposition by the precursor alone, or a window's upper end, is therefore no sign that it's stable. In the other limit, if its carbon can also become graphite with no barrier, which may be too easy, the precursor alone first goes on depositing at 175 °C in rev-vdW-DF2. Only bare C atoms and chains become graphite, so any other fragments can jam the face, and delay that by over 100 K. Near or below the simulated amounts of O*, DFT's layers rebuild the face or react, so their saturation is unsure, and a real face may go on reacting.", "rev-vdW-DF2": 448.0, "r²SCAN+rVV10": 473.0, "optB88-vdW": 473.0, "RPBE": 473.0}, {"member": "Cu(hfac)(cod)", "note": "No temperature can be given in rev-vdW-DF2, r²SCAN+rVV10, optB88-vdW and RPBE. As the precursor lands, a ligand already lets go of much of its hold on the metal, so its binding includes that, and its first barriers aren't those of the whole molecule. Whether a search finds such a form is partly chance, and can make similar precursors' binding differ by over 2 eV. The precursor's carbon has no sink in the model's main runs, so any that stays shuts the face, and limits the growth by assumption. A lack of deposition by the precursor alone, or a window's upper end, is therefore no sign that it's stable. In the other limit, if its carbon can also become graphite with no barrier, which may be too easy, the precursor alone still stops up to 650 °C in rev-vdW-DF2. Other residues, or fragments that don't reach bare C, can still shut the face, so that is no sign of stability either. Near or below the simulated amounts of F* and O*, DFT's layers rebuild the face or react, so their saturation is unsure, and a real face may go on reacting."}, {"member": "Cu(hfac)(vtms)", "note": "No temperature can be given in rev-vdW-DF2, r²SCAN+rVV10, optB88-vdW and RPBE. As the precursor lands, a ligand already lets go of much of its hold on the metal, so its binding includes that, and its first barriers aren't those of the whole molecule. Whether a search finds such a form is partly chance, and can make similar precursors' binding differ by over 2 eV. The precursor's carbon has no sink in the model's main runs, so any that stays shuts the face, and limits the growth by assumption. A lack of deposition by the precursor alone, or a window's upper end, is therefore no sign that it's stable. In the other limit, if its carbon can also become graphite with no barrier, which may be too easy, the precursor alone still stops up to 650 °C in rev-vdW-DF2. Other residues, or fragments that don't reach bare C, can still shut the face, so that is no sign of stability either. Near or below the simulated amounts of F* and O*, DFT's layers rebuild the face or react, so their saturation is unsure, and a real face may go on reacting."}, {"member": "Cu(hfac)2", "note": "No temperature can be given in rev-vdW-DF2, r²SCAN+rVV10, optB88-vdW and RPBE. As the precursor lands, a ligand already lets go of much of its hold on the metal, so its binding includes that, and its first barriers aren't those of the whole molecule. Whether a search finds such a form is partly chance, and can make similar precursors' binding differ by over 2 eV. The precursor's carbon has no sink in the model's main runs, so any that stays shuts the face, and limits the growth by assumption. A lack of deposition by the precursor alone, or a window's upper end, is therefore no sign that it's stable. In the other limit, if its carbon can also become graphite with no barrier, which may be too easy, the precursor alone still stops up to 650 °C in rev-vdW-DF2. Other residues, or fragments that don't reach bare C, can still shut the face, so that is no sign of stability either. Near or below the simulated amounts of F* and O*, DFT's layers rebuild the face or react, so their saturation is unsure, and a real face may go on reacting."}, {"member": "[Cu(Me-amd)]2", "note": "Any metal from the precursor by itself grows at this compound face's rates, though it would soon cover the face, so such growth may be false. At 350 to 375 °C in r²SCAN+rVV10 the deposit rises in step with the precursor's dose, though the precursor alone deposits almost nothing. That run has only the shared steps, and may crowd the precursor's own O, N or Si differently, so either result may be false. As the precursor lands, a ligand already lets go of much of its hold on the metal, so its binding includes that, and its first barriers aren't those of the whole molecule. Whether a search finds such a form is partly chance, and can make similar precursors' binding differ by over 2 eV. The precursor's carbon has no sink in the model's main runs, so any that stays shuts the face, and limits the growth by assumption. A lack of deposition by the precursor alone, or a window's upper end, is therefore no sign that it's stable. In the other limit, if its carbon can also become graphite with no barrier, which may be too easy, the precursor alone first goes on depositing at 225 °C in rev-vdW-DF2. Only bare C atoms and chains become graphite, so any other fragments can jam the face, and delay that by over 100 K.", "rev-vdW-DF2": 498.0, "r²SCAN+rVV10": 548.0, "optB88-vdW": 498.0, "RPBE": 523.0}, {"member": "[Cu(iPr-amd)]2", "note": "Any metal from the precursor by itself grows at this compound face's rates, though it would soon cover the face, so such growth may be false. As the precursor lands, a ligand already lets go of much of its hold on the metal, so its binding includes that, and its first barriers aren't those of the whole molecule. Whether a search finds such a form is partly chance, and can make similar precursors' binding differ by over 2 eV. The precursor's carbon has no sink in the model's main runs, so any that stays shuts the face, and limits the growth by assumption. A lack of deposition by the precursor alone, or a window's upper end, is therefore no sign that it's stable. In the other limit, if its carbon can also become graphite with no barrier, which may be too easy, the precursor alone first goes on depositing at 525 °C in rev-vdW-DF2. Only bare C atoms and chains become graphite, so any other fragments can jam the face, and delay that by over 100 K.", "rev-vdW-DF2": 823.0, "r²SCAN+rVV10": 823.0, "optB88-vdW": 848.0, "RPBE": 723.0}, {"member": "[CuCl]3", "note": "None up to 923 K in RPBE. For this halide the functionals may err downhill. rev-vdW-DF2's enthalpy of 1/4 [CuCl]4(g) → Cu(s) + 1/2 Cl2(g) at 25 °C is 0.72 eV, 28% under ωB97M-V's 1.00 (which uses the metal's measured sublimation), and optB88-vdW's is near it. So their growth, above all by the precursor alone, may be false or begin too cold. Any metal from the precursor by itself grows at this compound face's rates, though it would soon cover the face, so such growth may be false. In rev-vdW-DF2 CuCl's dose is over 10,000 times its vapour pressure at 50 °C, so it would probably just condense there. The model doesn't let it, so any growth there may be false. Near or below the simulated amounts of Cl*, DFT's layers rebuild the face or react, so their saturation is unsure, and a real face may go on reacting.", "rev-vdW-DF2": 748.0, "r²SCAN+rVV10": 798.0, "optB88-vdW": 798.0}, {"member": "[CuI]3", "note": "For this halide the functionals may err downhill. rev-vdW-DF2's enthalpy of 1/4 [CuI]4(g) → Cu(s) + 1/2 I2(g) at 25 °C is 0.16 eV, 62% under ωB97M-V's 0.42 (which uses the metal's measured sublimation), and optB88-vdW's is near it. So their growth, above all by the precursor alone, may be false or begin too cold. Any metal from the precursor by itself grows at this compound face's rates, though it would soon cover the face, so such growth may be false. In rev-vdW-DF2 CuI's dose is over 10,000 times its vapour pressure at 50 to 175 °C, so it would probably just condense there. The model doesn't let it, so any growth there may be false.", "rev-vdW-DF2": 348.0, "r²SCAN+rVV10": 398.0, "optB88-vdW": 373.0, "RPBE": 498.0}], "agreement": {"margin": 25.0, "all methods but RPBE": {"on_each_member's_sign": {"agree": 5, "disagree": 0}, "on_each_pair's_order": {"agree": 8, "disagree": 0, "too_close_to_tell": 2}}, "all methods": {"on_each_member's_sign": {"agree": 5, "disagree": 0}, "on_each_pair's_order": {"agree": 6, "disagree": 0, "too_close_to_tell": 4}}, "r²SCAN+rVV10 against rev-vdW-DF2": {"on_each_member's_sign": {"agree": 5, "disagree": 0}, "on_each_pair's_order": {"agree": 9, "disagree": 0, "too_close_to_tell": 1}, "mean_difference": 35.0, "mean_absolute_difference_as_percent_of_the_mean_size": 6.1, "mean_absolute_difference_in_changes_between_members_as_percent_of_their_mean_size": 10.0}, "optB88-vdW against rev-vdW-DF2": {"on_each_member's_sign": {"agree": 5, "disagree": 0}, "on_each_pair's_order": {"agree": 9, "disagree": 0, "too_close_to_tell": 1}, "mean_difference": 25.0, "mean_absolute_difference_as_percent_of_the_mean_size": 4.4, "mean_absolute_difference_in_changes_between_members_as_percent_of_their_mean_size": 8.0}, "RPBE against rev-vdW-DF2": {"on_each_member's_sign": {"agree": 4, "disagree": 0}, "on_each_pair's_order": {"agree": 4, "disagree": 0, "too_close_to_tell": 2}, "mean_difference": 25.0, "mean_absolute_difference_as_percent_of_the_mean_size": 14.2, "mean_absolute_difference_in_changes_between_members_as_percent_of_their_mean_size": 50.8}}}, {"quantity": "the lowest temperature at which one dose of the precursor by itself leaves a C atom a nm² in broken ligands, in K", "methods_and_checks": ["Our own mean-field simulations of thermal ALD on one face of the film, every 25 °C from 50 to 650 °C, with rate constants from plane-wave DFT: rev-vdW-DF2's structures and vibrations, and each functional's single points. Doses are 10 Pa of the precursor for 2 s and 100 Pa of each co-reactant for 10 s. optB88-vdW is close kin to rev-vdW-DF2, and RPBE has no dispersion, which can give a molecule a false barrier to landing. The model has only the film's own surface and buries free carbon only where a quantity says so, so it can miss the decomposition that ends a real window. It assumes that by-products never return, so that an uphill cycle can run, that a dose of Si or B limits itself, and that just one layer of a compound film can react in a cycle, and mixes freely. It also assumes that H and a co-reactant's own species don't crowd the precursor's, though in DFT's layers they do. Many windows rest on that, so a note gives rev-vdW-DF2's value with shared crowding where it differs. Each cycle has its own list of steps, whose choice can change a carbon-bearing precursor's growth hundreds of times, and decide whether there is any. A full layer can jam, since a step's products need their whole size in it, which can give a false lack of growth. Growth can be very sensitive to those sizes: making one residue 7% smaller cut one cycle's a hundredfold, and giving fragments that differ only in H their own sizes, in place of one, moved some onsets by over 200 K, in several functionals alike. Growth counts as the film's where it's near its composition, the precursor doesn't go on depositing with its residues, and no one foreign solid stays favoured, with over one atom a nm² of its foreign elements on the face, through all the doses (in unlimited growth, the precursor's) of the last cycle, or of most of the last ones where they swing. One usually is after some dose, so a real film may be impure. Growth doesn't count as self-limited where a longer dose of the precursor, or of a co-reactant with Al or Zn, was found to raise the deposit steeply, to several layers. All four functionals put every checked deposition from a halide, a carbonyl or RuO4 too far uphill, by about half of its enthalpy's mean size, so a lack of growth, or etching, may be false even where they agree. This model missed our pass mark against published processes (70% of each outcome right, and temperatures within 50 K, better than guessing their median and 75% in order). So did an earlier version, whose cases guided its changes. It ran at its own doses, on flat faces, and is fitted to no case, but wasn't built blind to any. Growth counted, self-limited or not, at any temperature that the paper tried, unless one foreign solid stayed favoured. The figures are rev-vdW-DF2's. Its new cases are too few for a pass. Of 6 processes that grew the metal, it grew it in 3, but all of those are just old cases with one more dose. In 6 that grew an oxide or a nitride, it grew no metal, but nothing else either. For 7 precursors, its temperatures of decomposition were a mean 219 K from the published ones (42% of the absolute temperature; +162 K with its sign), or 120 K (23%; +40 K) if their carbon can become graphite, against 85 K for guessing their median. Many of the published ones are only upper bounds, and one is disputed. On the old cases, which are no test of the changes, it grew the metal in 19 of the 24 that did (RPBE in 4, and rev-vdW-DF2 in 2 if every adsorbate crowds every other), and wrongly in 3 of the 11 that didn't. It was off by 78 K (16%; +58 K) in 18 lowest reported temperatures of growth, against 47 K for guessing, and by 267 K (50%; +255 K) in 8 of decomposition, or 126 K (24%; +37 K) with graphite, against 86 K. Temperatures outside 50 to 650 °C count as those ends, and without graphite 9 of the 15 precursors didn't decompose below 650 °C. Most of the processes that grew the metal burn the ligands of Ru, Rh or Ir, and none confirms the model's growth from a chloride, or of a silicide or an aluminide. The model also missed our pass mark on published processes for Co, Cu, Ni, Pt, W and four nitrides, with no silicide or aluminide among them. They were listed beforehand, but the model was then changed after runs on closely related cycles, and a few weren't calculated. In rev-vdW-DF2 it grew the metal in 13 of 15 that did (7 if every adsorbate crowds every other, and 4 in RPBE), though two of those were only a Cu precursor's own decomposition. The count stayed at 13 until more of nitrogen's steps were added, which made it 14, but that came after these results had been seen, so the gain is no test. It grew the metal in just 2 of 12 more that had been set aside as poorer tests. It grew a conducting nitride in 2 of 10 that did, and only from 450 °C. Of 28 that gave an oxide, another nitride or nothing, it wrongly grew the conductor in 11 (4 with that crowding), and nothing in 14. With O₂ or O₃ as the only co-reactant, all 12 processes of Co, Cu, Ni and W really gave oxides, but it gave the metal in 7. It was off by a mean 122 K (23% of the absolute temperature; +89 K with its sign) in 11 lowest reported temperatures of growth, most of all on the nitrides, against 79 K for guessing their median. In 11 temperatures of decomposition, many only bounds and none on Cu or Ni, it was off by 264 K (51%; +264 K), or 135 K (26%; +84 K) with graphite, against 66 K. Those figures count as 650 °C the 2 that didn't grow below that, and the 7 that didn't decompose (1 with graphite)."], "members": [{"member": "Cu(P(CH3)3)(acac)", "note": "Perhaps lower in rev-vdW-DF2, r²SCAN+rVV10, optB88-vdW and RPBE. Any metal from the precursor by itself grows at this compound face's rates, though it would soon cover the face, so such growth may be false. The precursor's carbon has no sink in the model's main runs, so any that stays shuts the face, and limits the growth by assumption. A lack of deposition by the precursor alone, or a window's upper end, is therefore no sign that it's stable. In the other limit, if its carbon can also become graphite with no barrier, which may be too easy, the precursor alone still stops up to 650 °C in rev-vdW-DF2. Other residues, or fragments that don't reach bare C, can still shut the face, so that is no sign of stability either. Near or below the simulated amounts of O*, DFT's layers rebuild the face or react, so their saturation is unsure, and a real face may go on reacting.", "rev-vdW-DF2": 323.0, "r²SCAN+rVV10": 323.0, "optB88-vdW": 323.0, "RPBE": 323.0}, {"member": "Cu(P(CH3)3)Cp", "note": "With shared crowding, 498 K. As the precursor lands, a ligand already lets go of much of its hold on the metal, so its binding includes that, and its first barriers aren't those of the whole molecule. Whether a search finds such a form is partly chance, and can make similar precursors' binding differ by over 2 eV. The precursor's carbon has no sink in the model's main runs, so any that stays shuts the face, and limits the growth by assumption. A lack of deposition by the precursor alone, or a window's upper end, is therefore no sign that it's stable. In the other limit, if its carbon can also become graphite with no barrier, which may be too easy, the precursor alone first goes on depositing at 475 °C in rev-vdW-DF2. Only bare C atoms and chains become graphite, so any other fragments can jam the face, and delay that by over 100 K.", "rev-vdW-DF2": 448.0, "r²SCAN+rVV10": 473.0, "optB88-vdW": 448.0, "RPBE": 448.0}, {"member": "Cu(acac)2", "note": "Perhaps lower in rev-vdW-DF2, r²SCAN+rVV10, optB88-vdW and RPBE. Any metal from the precursor by itself grows at this compound face's rates, though it would soon cover the face, so such growth may be false. As the precursor lands, a ligand already lets go of much of its hold on the metal, so its binding includes that, and its first barriers aren't those of the whole molecule. Whether a search finds such a form is partly chance, and can make similar precursors' binding differ by over 2 eV. The precursor's carbon has no sink in the model's main runs, so any that stays shuts the face, and limits the growth by assumption. A lack of deposition by the precursor alone, or a window's upper end, is therefore no sign that it's stable. In the other limit, if its carbon can also become graphite with no barrier, which may be too easy, the precursor alone still stops up to 650 °C in rev-vdW-DF2. Other residues, or fragments that don't reach bare C, can still shut the face, so that is no sign of stability either. Near or below the simulated amounts of O*, DFT's layers rebuild the face or react, so their saturation is unsure, and a real face may go on reacting.", "rev-vdW-DF2": 323.0, "r²SCAN+rVV10": 323.0, "optB88-vdW": 323.0, "RPBE": 323.0}, {"member": "Cu(dmap)2", "note": "None up to 923 K in RPBE. With shared crowding, 573 K. Any metal from the precursor by itself grows at this compound face's rates, though it would soon cover the face, so such growth may be false. As the precursor lands, a ligand already lets go of much of its hold on the metal, so its binding includes that, and its first barriers aren't those of the whole molecule. Whether a search finds such a form is partly chance, and can make similar precursors' binding differ by over 2 eV. The precursor's carbon has no sink in the model's main runs, so any that stays shuts the face, and limits the growth by assumption. A lack of deposition by the precursor alone, or a window's upper end, is therefore no sign that it's stable. In the other limit, if its carbon can also become graphite with no barrier, which may be too easy, the precursor alone first goes on depositing at 175 °C in rev-vdW-DF2. Only bare C atoms and chains become graphite, so any other fragments can jam the face, and delay that by over 100 K. Near or below the simulated amounts of O*, DFT's layers rebuild the face or react, so their saturation is unsure, and a real face may go on reacting.", "rev-vdW-DF2": 523.0, "r²SCAN+rVV10": 523.0, "optB88-vdW": 523.0}, {"member": "Cu(hfac)(cod)", "note": "Perhaps lower in rev-vdW-DF2, r²SCAN+rVV10, optB88-vdW and RPBE. As the precursor lands, a ligand already lets go of much of its hold on the metal, so its binding includes that, and its first barriers aren't those of the whole molecule. Whether a search finds such a form is partly chance, and can make similar precursors' binding differ by over 2 eV. The precursor's carbon has no sink in the model's main runs, so any that stays shuts the face, and limits the growth by assumption. A lack of deposition by the precursor alone, or a window's upper end, is therefore no sign that it's stable. In the other limit, if its carbon can also become graphite with no barrier, which may be too easy, the precursor alone still stops up to 650 °C in rev-vdW-DF2. Other residues, or fragments that don't reach bare C, can still shut the face, so that is no sign of stability either. Near or below the simulated amounts of F* and O*, DFT's layers rebuild the face or react, so their saturation is unsure, and a real face may go on reacting.", "rev-vdW-DF2": 323.0, "r²SCAN+rVV10": 323.0, "optB88-vdW": 323.0, "RPBE": 323.0}, {"member": "Cu(hfac)(vtms)", "note": "Perhaps lower in rev-vdW-DF2, r²SCAN+rVV10, optB88-vdW and RPBE. As the precursor lands, a ligand already lets go of much of its hold on the metal, so its binding includes that, and its first barriers aren't those of the whole molecule. Whether a search finds such a form is partly chance, and can make similar precursors' binding differ by over 2 eV. The precursor's carbon has no sink in the model's main runs, so any that stays shuts the face, and limits the growth by assumption. A lack of deposition by the precursor alone, or a window's upper end, is therefore no sign that it's stable. In the other limit, if its carbon can also become graphite with no barrier, which may be too easy, the precursor alone still stops up to 650 °C in rev-vdW-DF2. Other residues, or fragments that don't reach bare C, can still shut the face, so that is no sign of stability either. Near or below the simulated amounts of F* and O*, DFT's layers rebuild the face or react, so their saturation is unsure, and a real face may go on reacting.", "rev-vdW-DF2": 323.0, "r²SCAN+rVV10": 323.0, "optB88-vdW": 323.0, "RPBE": 323.0}, {"member": "Cu(hfac)2", "note": "Perhaps lower in rev-vdW-DF2, r²SCAN+rVV10, optB88-vdW and RPBE. As the precursor lands, a ligand already lets go of much of its hold on the metal, so its binding includes that, and its first barriers aren't those of the whole molecule. Whether a search finds such a form is partly chance, and can make similar precursors' binding differ by over 2 eV. The precursor's carbon has no sink in the model's main runs, so any that stays shuts the face, and limits the growth by assumption. A lack of deposition by the precursor alone, or a window's upper end, is therefore no sign that it's stable. In the other limit, if its carbon can also become graphite with no barrier, which may be too easy, the precursor alone still stops up to 650 °C in rev-vdW-DF2. Other residues, or fragments that don't reach bare C, can still shut the face, so that is no sign of stability either. Near or below the simulated amounts of F* and O*, DFT's layers rebuild the face or react, so their saturation is unsure, and a real face may go on reacting.", "rev-vdW-DF2": 323.0, "r²SCAN+rVV10": 323.0, "optB88-vdW": 323.0, "RPBE": 323.0}, {"member": "[Cu(Me-amd)]2", "note": "None up to 923 K in RPBE. With shared crowding, 498 K. Any metal from the precursor by itself grows at this compound face's rates, though it would soon cover the face, so such growth may be false. At 350 to 375 °C in r²SCAN+rVV10 the deposit rises in step with the precursor's dose, though the precursor alone deposits almost nothing. That run has only the shared steps, and may crowd the precursor's own O, N or Si differently, so either result may be false. As the precursor lands, a ligand already lets go of much of its hold on the metal, so its binding includes that, and its first barriers aren't those of the whole molecule. Whether a search finds such a form is partly chance, and can make similar precursors' binding differ by over 2 eV. The precursor's carbon has no sink in the model's main runs, so any that stays shuts the face, and limits the growth by assumption. A lack of deposition by the precursor alone, or a window's upper end, is therefore no sign that it's stable. In the other limit, if its carbon can also become graphite with no barrier, which may be too easy, the precursor alone first goes on depositing at 225 °C in rev-vdW-DF2. Only bare C atoms and chains become graphite, so any other fragments can jam the face, and delay that by over 100 K.", "rev-vdW-DF2": 523.0, "r²SCAN+rVV10": 573.0, "optB88-vdW": 498.0}, {"member": "[Cu(iPr-amd)]2", "note": "Any metal from the precursor by itself grows at this compound face's rates, though it would soon cover the face, so such growth may be false. As the precursor lands, a ligand already lets go of much of its hold on the metal, so its binding includes that, and its first barriers aren't those of the whole molecule. Whether a search finds such a form is partly chance, and can make similar precursors' binding differ by over 2 eV. The precursor's carbon has no sink in the model's main runs, so any that stays shuts the face, and limits the growth by assumption. A lack of deposition by the precursor alone, or a window's upper end, is therefore no sign that it's stable. In the other limit, if its carbon can also become graphite with no barrier, which may be too easy, the precursor alone first goes on depositing at 525 °C in rev-vdW-DF2. Only bare C atoms and chains become graphite, so any other fragments can jam the face, and delay that by over 100 K.", "rev-vdW-DF2": 373.0, "r²SCAN+rVV10": 373.0, "optB88-vdW": 348.0, "RPBE": 498.0}], "agreement": {"margin": 25.0, "all methods but RPBE": {"on_each_member's_sign": {"agree": 9, "disagree": 0}, "on_each_pair's_order": {"agree": 20, "disagree": 0, "too_close_to_tell": 16}}, "all methods": {"on_each_member's_sign": {"agree": 9, "disagree": 0}, "on_each_pair's_order": {"agree": 19, "disagree": 1, "too_close_to_tell": 16}}, "r²SCAN+rVV10 against rev-vdW-DF2": {"on_each_member's_sign": {"agree": 9, "disagree": 0}, "on_each_pair's_order": {"agree": 25, "disagree": 0, "too_close_to_tell": 11}, "mean_difference": 8.33, "mean_absolute_difference_as_percent_of_the_mean_size": 2.2, "mean_absolute_difference_in_changes_between_members_as_percent_of_their_mean_size": 16.2}, "optB88-vdW against rev-vdW-DF2": {"on_each_member's_sign": {"agree": 9, "disagree": 0}, "on_each_pair's_order": {"agree": 20, "disagree": 0, "too_close_to_tell": 16}, "mean_difference": -5.56, "mean_absolute_difference_as_percent_of_the_mean_size": 1.4, "mean_absolute_difference_in_changes_between_members_as_percent_of_their_mean_size": 10.3}, "RPBE against rev-vdW-DF2": {"on_each_member's_sign": {"agree": 7, "disagree": 0}, "on_each_pair's_order": {"agree": 10, "disagree": 1, "too_close_to_tell": 10}, "mean_difference": 17.9, "mean_absolute_difference_as_percent_of_the_mean_size": 5.1, "mean_absolute_difference_in_changes_between_members_as_percent_of_their_mean_size": 78.9}}}, {"quantity": "the lowest temperature at which the precursor by itself goes on depositing if its carbon can also become graphite with no barrier, in K", "methods_and_checks": ["Our own mean-field simulations of thermal ALD on one face of the film, every 25 °C from 50 to 650 °C, with rate constants from plane-wave DFT: rev-vdW-DF2's structures and vibrations, and each functional's single points. Doses are 10 Pa of the precursor for 2 s and 100 Pa of each co-reactant for 10 s. optB88-vdW is close kin to rev-vdW-DF2, and RPBE has no dispersion, which can give a molecule a false barrier to landing. The model has only the film's own surface and buries free carbon only where a quantity says so, so it can miss the decomposition that ends a real window. It assumes that by-products never return, so that an uphill cycle can run, that a dose of Si or B limits itself, and that just one layer of a compound film can react in a cycle, and mixes freely. It also assumes that H and a co-reactant's own species don't crowd the precursor's, though in DFT's layers they do. Many windows rest on that, so a note gives rev-vdW-DF2's value with shared crowding where it differs. Each cycle has its own list of steps, whose choice can change a carbon-bearing precursor's growth hundreds of times, and decide whether there is any. A full layer can jam, since a step's products need their whole size in it, which can give a false lack of growth. Growth can be very sensitive to those sizes: making one residue 7% smaller cut one cycle's a hundredfold, and giving fragments that differ only in H their own sizes, in place of one, moved some onsets by over 200 K, in several functionals alike. Growth counts as the film's where it's near its composition, the precursor doesn't go on depositing with its residues, and no one foreign solid stays favoured, with over one atom a nm² of its foreign elements on the face, through all the doses (in unlimited growth, the precursor's) of the last cycle, or of most of the last ones where they swing. One usually is after some dose, so a real film may be impure. Growth doesn't count as self-limited where a longer dose of the precursor, or of a co-reactant with Al or Zn, was found to raise the deposit steeply, to several layers. All four functionals put every checked deposition from a halide, a carbonyl or RuO4 too far uphill, by about half of its enthalpy's mean size, so a lack of growth, or etching, may be false even where they agree. This model missed our pass mark against published processes (70% of each outcome right, and temperatures within 50 K, better than guessing their median and 75% in order). So did an earlier version, whose cases guided its changes. It ran at its own doses, on flat faces, and is fitted to no case, but wasn't built blind to any. Growth counted, self-limited or not, at any temperature that the paper tried, unless one foreign solid stayed favoured. The figures are rev-vdW-DF2's. Its new cases are too few for a pass. Of 6 processes that grew the metal, it grew it in 3, but all of those are just old cases with one more dose. In 6 that grew an oxide or a nitride, it grew no metal, but nothing else either. For 7 precursors, its temperatures of decomposition were a mean 219 K from the published ones (42% of the absolute temperature; +162 K with its sign), or 120 K (23%; +40 K) if their carbon can become graphite, against 85 K for guessing their median. Many of the published ones are only upper bounds, and one is disputed. On the old cases, which are no test of the changes, it grew the metal in 19 of the 24 that did (RPBE in 4, and rev-vdW-DF2 in 2 if every adsorbate crowds every other), and wrongly in 3 of the 11 that didn't. It was off by 78 K (16%; +58 K) in 18 lowest reported temperatures of growth, against 47 K for guessing, and by 267 K (50%; +255 K) in 8 of decomposition, or 126 K (24%; +37 K) with graphite, against 86 K. Temperatures outside 50 to 650 °C count as those ends, and without graphite 9 of the 15 precursors didn't decompose below 650 °C. Most of the processes that grew the metal burn the ligands of Ru, Rh or Ir, and none confirms the model's growth from a chloride, or of a silicide or an aluminide. The model also missed our pass mark on published processes for Co, Cu, Ni, Pt, W and four nitrides, with no silicide or aluminide among them. They were listed beforehand, but the model was then changed after runs on closely related cycles, and a few weren't calculated. In rev-vdW-DF2 it grew the metal in 13 of 15 that did (7 if every adsorbate crowds every other, and 4 in RPBE), though two of those were only a Cu precursor's own decomposition. The count stayed at 13 until more of nitrogen's steps were added, which made it 14, but that came after these results had been seen, so the gain is no test. It grew the metal in just 2 of 12 more that had been set aside as poorer tests. It grew a conducting nitride in 2 of 10 that did, and only from 450 °C. Of 28 that gave an oxide, another nitride or nothing, it wrongly grew the conductor in 11 (4 with that crowding), and nothing in 14. With O₂ or O₃ as the only co-reactant, all 12 processes of Co, Cu, Ni and W really gave oxides, but it gave the metal in 7. It was off by a mean 122 K (23% of the absolute temperature; +89 K with its sign) in 11 lowest reported temperatures of growth, most of all on the nitrides, against 79 K for guessing their median. In 11 temperatures of decomposition, many only bounds and none on Cu or Ni, it was off by 264 K (51%; +264 K), or 135 K (26%; +84 K) with graphite, against 66 K. Those figures count as 650 °C the 2 that didn't grow below that, and the 7 that didn't decompose (1 with graphite)."], "members": [{"member": "Cu(P(CH3)3)(acac)", "note": "No temperature can be given in rev-vdW-DF2, r²SCAN+rVV10, optB88-vdW and RPBE. Any metal from the precursor by itself grows at this compound face's rates, though it would soon cover the face, so such growth may be false. The precursor's carbon has no sink in the model's main runs, so any that stays shuts the face, and limits the growth by assumption. A lack of deposition by the precursor alone, or a window's upper end, is therefore no sign that it's stable. In the other limit, if its carbon can also become graphite with no barrier, which may be too easy, the precursor alone still stops up to 650 °C in rev-vdW-DF2. Other residues, or fragments that don't reach bare C, can still shut the face, so that is no sign of stability either. Near or below the simulated amounts of O*, DFT's layers rebuild the face or react, so their saturation is unsure, and a real face may go on reacting."}, {"member": "Cu(P(CH3)3)Cp", "note": "With shared crowding, 773 K. As the precursor lands, a ligand already lets go of much of its hold on the metal, so its binding includes that, and its first barriers aren't those of the whole molecule. Whether a search finds such a form is partly chance, and can make similar precursors' binding differ by over 2 eV. The precursor's carbon has no sink in the model's main runs, so any that stays shuts the face, and limits the growth by assumption. A lack of deposition by the precursor alone, or a window's upper end, is therefore no sign that it's stable. In the other limit, if its carbon can also become graphite with no barrier, which may be too easy, the precursor alone first goes on depositing at 475 °C in rev-vdW-DF2. Only bare C atoms and chains become graphite, so any other fragments can jam the face, and delay that by over 100 K.", "rev-vdW-DF2": 748.0, "r²SCAN+rVV10": 773.0, "optB88-vdW": 748.0, "RPBE": 798.0}, {"member": "Cu(acac)2", "note": "No temperature can be given in rev-vdW-DF2, r²SCAN+rVV10, optB88-vdW and RPBE. Any metal from the precursor by itself grows at this compound face's rates, though it would soon cover the face, so such growth may be false. As the precursor lands, a ligand already lets go of much of its hold on the metal, so its binding includes that, and its first barriers aren't those of the whole molecule. Whether a search finds such a form is partly chance, and can make similar precursors' binding differ by over 2 eV. The precursor's carbon has no sink in the model's main runs, so any that stays shuts the face, and limits the growth by assumption. A lack of deposition by the precursor alone, or a window's upper end, is therefore no sign that it's stable. In the other limit, if its carbon can also become graphite with no barrier, which may be too easy, the precursor alone still stops up to 650 °C in rev-vdW-DF2. Other residues, or fragments that don't reach bare C, can still shut the face, so that is no sign of stability either. Near or below the simulated amounts of O*, DFT's layers rebuild the face or react, so their saturation is unsure, and a real face may go on reacting."}, {"member": "Cu(dmap)2", "note": "With shared crowding, 548 K. Any metal from the precursor by itself grows at this compound face's rates, though it would soon cover the face, so such growth may be false. As the precursor lands, a ligand already lets go of much of its hold on the metal, so its binding includes that, and its first barriers aren't those of the whole molecule. Whether a search finds such a form is partly chance, and can make similar precursors' binding differ by over 2 eV. The precursor's carbon has no sink in the model's main runs, so any that stays shuts the face, and limits the growth by assumption. A lack of deposition by the precursor alone, or a window's upper end, is therefore no sign that it's stable. In the other limit, if its carbon can also become graphite with no barrier, which may be too easy, the precursor alone first goes on depositing at 175 °C in rev-vdW-DF2. Only bare C atoms and chains become graphite, so any other fragments can jam the face, and delay that by over 100 K. Near or below the simulated amounts of O*, DFT's layers rebuild the face or react, so their saturation is unsure, and a real face may go on reacting.", "rev-vdW-DF2": 448.0, "r²SCAN+rVV10": 473.0, "optB88-vdW": 473.0, "RPBE": 473.0}, {"member": "Cu(hfac)(cod)", "note": "No temperature can be given in rev-vdW-DF2, r²SCAN+rVV10, optB88-vdW and RPBE. As the precursor lands, a ligand already lets go of much of its hold on the metal, so its binding includes that, and its first barriers aren't those of the whole molecule. Whether a search finds such a form is partly chance, and can make similar precursors' binding differ by over 2 eV. The precursor's carbon has no sink in the model's main runs, so any that stays shuts the face, and limits the growth by assumption. A lack of deposition by the precursor alone, or a window's upper end, is therefore no sign that it's stable. In the other limit, if its carbon can also become graphite with no barrier, which may be too easy, the precursor alone still stops up to 650 °C in rev-vdW-DF2. Other residues, or fragments that don't reach bare C, can still shut the face, so that is no sign of stability either. Near or below the simulated amounts of F* and O*, DFT's layers rebuild the face or react, so their saturation is unsure, and a real face may go on reacting."}, {"member": "Cu(hfac)(vtms)", "note": "No temperature can be given in rev-vdW-DF2, r²SCAN+rVV10, optB88-vdW and RPBE. As the precursor lands, a ligand already lets go of much of its hold on the metal, so its binding includes that, and its first barriers aren't those of the whole molecule. Whether a search finds such a form is partly chance, and can make similar precursors' binding differ by over 2 eV. The precursor's carbon has no sink in the model's main runs, so any that stays shuts the face, and limits the growth by assumption. A lack of deposition by the precursor alone, or a window's upper end, is therefore no sign that it's stable. In the other limit, if its carbon can also become graphite with no barrier, which may be too easy, the precursor alone still stops up to 650 °C in rev-vdW-DF2. Other residues, or fragments that don't reach bare C, can still shut the face, so that is no sign of stability either. Near or below the simulated amounts of F* and O*, DFT's layers rebuild the face or react, so their saturation is unsure, and a real face may go on reacting."}, {"member": "Cu(hfac)2", "note": "No temperature can be given in rev-vdW-DF2, r²SCAN+rVV10, optB88-vdW and RPBE. As the precursor lands, a ligand already lets go of much of its hold on the metal, so its binding includes that, and its first barriers aren't those of the whole molecule. Whether a search finds such a form is partly chance, and can make similar precursors' binding differ by over 2 eV. The precursor's carbon has no sink in the model's main runs, so any that stays shuts the face, and limits the growth by assumption. A lack of deposition by the precursor alone, or a window's upper end, is therefore no sign that it's stable. In the other limit, if its carbon can also become graphite with no barrier, which may be too easy, the precursor alone still stops up to 650 °C in rev-vdW-DF2. Other residues, or fragments that don't reach bare C, can still shut the face, so that is no sign of stability either. Near or below the simulated amounts of F* and O*, DFT's layers rebuild the face or react, so their saturation is unsure, and a real face may go on reacting."}, {"member": "[Cu(Me-amd)]2", "note": "Any metal from the precursor by itself grows at this compound face's rates, though it would soon cover the face, so such growth may be false. At 350 to 375 °C in r²SCAN+rVV10 the deposit rises in step with the precursor's dose, though the precursor alone deposits almost nothing. That run has only the shared steps, and may crowd the precursor's own O, N or Si differently, so either result may be false. As the precursor lands, a ligand already lets go of much of its hold on the metal, so its binding includes that, and its first barriers aren't those of the whole molecule. Whether a search finds such a form is partly chance, and can make similar precursors' binding differ by over 2 eV. The precursor's carbon has no sink in the model's main runs, so any that stays shuts the face, and limits the growth by assumption. A lack of deposition by the precursor alone, or a window's upper end, is therefore no sign that it's stable. In the other limit, if its carbon can also become graphite with no barrier, which may be too easy, the precursor alone first goes on depositing at 225 °C in rev-vdW-DF2. Only bare C atoms and chains become graphite, so any other fragments can jam the face, and delay that by over 100 K.", "rev-vdW-DF2": 498.0, "r²SCAN+rVV10": 548.0, "optB88-vdW": 498.0, "RPBE": 523.0}, {"member": "[Cu(iPr-amd)]2", "note": "With shared crowding, 823 K. Any metal from the precursor by itself grows at this compound face's rates, though it would soon cover the face, so such growth may be false. As the precursor lands, a ligand already lets go of much of its hold on the metal, so its binding includes that, and its first barriers aren't those of the whole molecule. Whether a search finds such a form is partly chance, and can make similar precursors' binding differ by over 2 eV. The precursor's carbon has no sink in the model's main runs, so any that stays shuts the face, and limits the growth by assumption. A lack of deposition by the precursor alone, or a window's upper end, is therefore no sign that it's stable. In the other limit, if its carbon can also become graphite with no barrier, which may be too easy, the precursor alone first goes on depositing at 525 °C in rev-vdW-DF2. Only bare C atoms and chains become graphite, so any other fragments can jam the face, and delay that by over 100 K.", "rev-vdW-DF2": 798.0, "r²SCAN+rVV10": 823.0, "optB88-vdW": 773.0, "RPBE": 723.0}], "agreement": {"margin": 25.0, "all methods but RPBE": {"on_each_member's_sign": {"agree": 4, "disagree": 0}, "on_each_pair's_order": {"agree": 4, "disagree": 0, "too_close_to_tell": 2}}, "all methods": {"on_each_member's_sign": {"agree": 4, "disagree": 0}, "on_each_pair's_order": {"agree": 4, "disagree": 1, "too_close_to_tell": 1}}, "r²SCAN+rVV10 against rev-vdW-DF2": {"on_each_member's_sign": {"agree": 4, "disagree": 0}, "on_each_pair's_order": {"agree": 6, "disagree": 0}, "mean_difference": 31.2, "mean_absolute_difference_as_percent_of_the_mean_size": 5.0, "mean_absolute_difference_in_changes_between_members_as_percent_of_their_mean_size": 5.8}, "optB88-vdW against rev-vdW-DF2": {"on_each_member's_sign": {"agree": 4, "disagree": 0}, "on_each_pair's_order": {"agree": 4, "disagree": 0, "too_close_to_tell": 2}, "mean_difference": 0.0, "mean_absolute_difference_as_percent_of_the_mean_size": 2.0, "mean_absolute_difference_in_changes_between_members_as_percent_of_their_mean_size": 11.5}, "RPBE against rev-vdW-DF2": {"on_each_member's_sign": {"agree": 4, "disagree": 0}, "on_each_pair's_order": {"agree": 5, "disagree": 1}, "mean_difference": 6.25, "mean_absolute_difference_as_percent_of_the_mean_size": 7.0, "mean_absolute_difference_in_changes_between_members_as_percent_of_their_mean_size": 28.8}}}, {"quantity": "the width of the film's window of self-limited growth up to 400 °C, in K (25 for each temperature in it)", "methods_and_checks": ["Our own mean-field simulations of thermal ALD on one face of the film, every 25 °C from 50 to 650 °C, with rate constants from plane-wave DFT: rev-vdW-DF2's structures and vibrations, and each functional's single points. Doses are 10 Pa of the precursor for 2 s and 100 Pa of each co-reactant for 10 s. optB88-vdW is close kin to rev-vdW-DF2, and RPBE has no dispersion, which can give a molecule a false barrier to landing. The model has only the film's own surface and buries free carbon only where a quantity says so, so it can miss the decomposition that ends a real window. It assumes that by-products never return, so that an uphill cycle can run, that a dose of Si or B limits itself, and that just one layer of a compound film can react in a cycle, and mixes freely. It also assumes that H and a co-reactant's own species don't crowd the precursor's, though in DFT's layers they do. Many windows rest on that, so a note gives rev-vdW-DF2's value with shared crowding where it differs. Each cycle has its own list of steps, whose choice can change a carbon-bearing precursor's growth hundreds of times, and decide whether there is any. A full layer can jam, since a step's products need their whole size in it, which can give a false lack of growth. Growth can be very sensitive to those sizes: making one residue 7% smaller cut one cycle's a hundredfold, and giving fragments that differ only in H their own sizes, in place of one, moved some onsets by over 200 K, in several functionals alike. Growth counts as the film's where it's near its composition, the precursor doesn't go on depositing with its residues, and no one foreign solid stays favoured, with over one atom a nm² of its foreign elements on the face, through all the doses (in unlimited growth, the precursor's) of the last cycle, or of most of the last ones where they swing. One usually is after some dose, so a real film may be impure. Growth doesn't count as self-limited where a longer dose of the precursor, or of a co-reactant with Al or Zn, was found to raise the deposit steeply, to several layers. All four functionals put every checked deposition from a halide, a carbonyl or RuO4 too far uphill, by about half of its enthalpy's mean size, so a lack of growth, or etching, may be false even where they agree. This model missed our pass mark against published processes (70% of each outcome right, and temperatures within 50 K, better than guessing their median and 75% in order). So did an earlier version, whose cases guided its changes. It ran at its own doses, on flat faces, and is fitted to no case, but wasn't built blind to any. Growth counted, self-limited or not, at any temperature that the paper tried, unless one foreign solid stayed favoured. The figures are rev-vdW-DF2's. Its new cases are too few for a pass. Of 6 processes that grew the metal, it grew it in 3, but all of those are just old cases with one more dose. In 6 that grew an oxide or a nitride, it grew no metal, but nothing else either. For 7 precursors, its temperatures of decomposition were a mean 219 K from the published ones (42% of the absolute temperature; +162 K with its sign), or 120 K (23%; +40 K) if their carbon can become graphite, against 85 K for guessing their median. Many of the published ones are only upper bounds, and one is disputed. On the old cases, which are no test of the changes, it grew the metal in 19 of the 24 that did (RPBE in 4, and rev-vdW-DF2 in 2 if every adsorbate crowds every other), and wrongly in 3 of the 11 that didn't. It was off by 78 K (16%; +58 K) in 18 lowest reported temperatures of growth, against 47 K for guessing, and by 267 K (50%; +255 K) in 8 of decomposition, or 126 K (24%; +37 K) with graphite, against 86 K. Temperatures outside 50 to 650 °C count as those ends, and without graphite 9 of the 15 precursors didn't decompose below 650 °C. Most of the processes that grew the metal burn the ligands of Ru, Rh or Ir, and none confirms the model's growth from a chloride, or of a silicide or an aluminide. The model also missed our pass mark on published processes for Co, Cu, Ni, Pt, W and four nitrides, with no silicide or aluminide among them. They were listed beforehand, but the model was then changed after runs on closely related cycles, and a few weren't calculated. In rev-vdW-DF2 it grew the metal in 13 of 15 that did (7 if every adsorbate crowds every other, and 4 in RPBE), though two of those were only a Cu precursor's own decomposition. The count stayed at 13 until more of nitrogen's steps were added, which made it 14, but that came after these results had been seen, so the gain is no test. It grew the metal in just 2 of 12 more that had been set aside as poorer tests. It grew a conducting nitride in 2 of 10 that did, and only from 450 °C. Of 28 that gave an oxide, another nitride or nothing, it wrongly grew the conductor in 11 (4 with that crowding), and nothing in 14. With O₂ or O₃ as the only co-reactant, all 12 processes of Co, Cu, Ni and W really gave oxides, but it gave the metal in 7. It was off by a mean 122 K (23% of the absolute temperature; +89 K with its sign) in 11 lowest reported temperatures of growth, most of all on the nitrides, against 79 K for guessing their median. In 11 temperatures of decomposition, many only bounds and none on Cu or Ni, it was off by 264 K (51%; +264 K), or 135 K (26%; +84 K) with graphite, against 66 K. Those figures count as 650 °C the 2 that didn't grow below that, and the 7 that didn't decompose (1 with graphite)."], "members": [{"member": "Cu(P(CH3)3)(acac)", "note": "Any metal from the precursor by itself grows at this compound face's rates, though it would soon cover the face, so such growth may be false. The precursor's carbon has no sink in the model's main runs, so any that stays shuts the face, and limits the growth by assumption. A lack of deposition by the precursor alone, or a window's upper end, is therefore no sign that it's stable. In the other limit, if its carbon can also become graphite with no barrier, which may be too easy, the precursor alone still stops up to 650 °C in rev-vdW-DF2. Other residues, or fragments that don't reach bare C, can still shut the face, so that is no sign of stability either. Near or below the simulated amounts of O*, DFT's layers rebuild the face or react, so their saturation is unsure, and a real face may go on reacting.", "rev-vdW-DF2": 0.0, "r²SCAN+rVV10": 0.0, "optB88-vdW": 0.0, "RPBE": 0.0}, {"member": "Cu(P(CH3)3)Cp", "note": "As the precursor lands, a ligand already lets go of much of its hold on the metal, so its binding includes that, and its first barriers aren't those of the whole molecule. Whether a search finds such a form is partly chance, and can make similar precursors' binding differ by over 2 eV. The precursor's carbon has no sink in the model's main runs, so any that stays shuts the face, and limits the growth by assumption. A lack of deposition by the precursor alone, or a window's upper end, is therefore no sign that it's stable. In the other limit, if its carbon can also become graphite with no barrier, which may be too easy, the precursor alone first goes on depositing at 475 °C in rev-vdW-DF2. Only bare C atoms and chains become graphite, so any other fragments can jam the face, and delay that by over 100 K. Near or below the simulated amounts of Cl*, DFT's layers rebuild the face or react, so their saturation is unsure, and a real face may go on reacting.", "rev-vdW-DF2": 0.0, "r²SCAN+rVV10": 0.0, "optB88-vdW": 0.0, "RPBE": 0.0}, {"member": "Cu(acac)2", "note": "Any metal from the precursor by itself grows at this compound face's rates, though it would soon cover the face, so such growth may be false. As the precursor lands, a ligand already lets go of much of its hold on the metal, so its binding includes that, and its first barriers aren't those of the whole molecule. Whether a search finds such a form is partly chance, and can make similar precursors' binding differ by over 2 eV. The precursor's carbon has no sink in the model's main runs, so any that stays shuts the face, and limits the growth by assumption. A lack of deposition by the precursor alone, or a window's upper end, is therefore no sign that it's stable. In the other limit, if its carbon can also become graphite with no barrier, which may be too easy, the precursor alone still stops up to 650 °C in rev-vdW-DF2. Other residues, or fragments that don't reach bare C, can still shut the face, so that is no sign of stability either. Near or below the simulated amounts of O*, DFT's layers rebuild the face or react, so their saturation is unsure, and a real face may go on reacting.", "rev-vdW-DF2": 0.0, "r²SCAN+rVV10": 0.0, "optB88-vdW": 0.0, "RPBE": 0.0}, {"member": "Cu(dmap)2", "note": "Any metal from the precursor by itself grows at this compound face's rates, though it would soon cover the face, so such growth may be false. As the precursor lands, a ligand already lets go of much of its hold on the metal, so its binding includes that, and its first barriers aren't those of the whole molecule. Whether a search finds such a form is partly chance, and can make similar precursors' binding differ by over 2 eV. The precursor's carbon has no sink in the model's main runs, so any that stays shuts the face, and limits the growth by assumption. A lack of deposition by the precursor alone, or a window's upper end, is therefore no sign that it's stable. In the other limit, if its carbon can also become graphite with no barrier, which may be too easy, the precursor alone first goes on depositing at 175 °C in rev-vdW-DF2. Only bare C atoms and chains become graphite, so any other fragments can jam the face, and delay that by over 100 K. At 125 to 150 °C in RPBE the cycles don't settle, but swing, and their mean is given. Such swings need the model's uniform layer, and may not be real. Near or below the simulated amounts of Cl* and O*, DFT's layers rebuild the face or react, so their saturation is unsure, and a real face may go on reacting.", "rev-vdW-DF2": 0.0, "r²SCAN+rVV10": 0.0, "optB88-vdW": 0.0, "RPBE": 0.0}, {"member": "Cu(hfac)(cod)", "note": "As the precursor lands, a ligand already lets go of much of its hold on the metal, so its binding includes that, and its first barriers aren't those of the whole molecule. Whether a search finds such a form is partly chance, and can make similar precursors' binding differ by over 2 eV. The precursor's carbon has no sink in the model's main runs, so any that stays shuts the face, and limits the growth by assumption. A lack of deposition by the precursor alone, or a window's upper end, is therefore no sign that it's stable. In the other limit, if its carbon can also become graphite with no barrier, which may be too easy, the precursor alone still stops up to 650 °C in rev-vdW-DF2. Other residues, or fragments that don't reach bare C, can still shut the face, so that is no sign of stability either. Near or below the simulated amounts of F* and O*, DFT's layers rebuild the face or react, so their saturation is unsure, and a real face may go on reacting.", "rev-vdW-DF2": 0.0, "r²SCAN+rVV10": 0.0, "optB88-vdW": 0.0, "RPBE": 0.0}, {"member": "Cu(hfac)(vtms)", "note": "As the precursor lands, a ligand already lets go of much of its hold on the metal, so its binding includes that, and its first barriers aren't those of the whole molecule. Whether a search finds such a form is partly chance, and can make similar precursors' binding differ by over 2 eV. The precursor's carbon has no sink in the model's main runs, so any that stays shuts the face, and limits the growth by assumption. A lack of deposition by the precursor alone, or a window's upper end, is therefore no sign that it's stable. In the other limit, if its carbon can also become graphite with no barrier, which may be too easy, the precursor alone still stops up to 650 °C in rev-vdW-DF2. Other residues, or fragments that don't reach bare C, can still shut the face, so that is no sign of stability either. Near or below the simulated amounts of F* and O*, DFT's layers rebuild the face or react, so their saturation is unsure, and a real face may go on reacting.", "rev-vdW-DF2": 0.0, "r²SCAN+rVV10": 0.0, "optB88-vdW": 0.0, "RPBE": 0.0}, {"member": "Cu(hfac)2", "note": "As the precursor lands, a ligand already lets go of much of its hold on the metal, so its binding includes that, and its first barriers aren't those of the whole molecule. Whether a search finds such a form is partly chance, and can make similar precursors' binding differ by over 2 eV. The precursor's carbon has no sink in the model's main runs, so any that stays shuts the face, and limits the growth by assumption. A lack of deposition by the precursor alone, or a window's upper end, is therefore no sign that it's stable. In the other limit, if its carbon can also become graphite with no barrier, which may be too easy, the precursor alone still stops up to 650 °C in rev-vdW-DF2. Other residues, or fragments that don't reach bare C, can still shut the face, so that is no sign of stability either. Near or below the simulated amounts of F* and O*, DFT's layers rebuild the face or react, so their saturation is unsure, and a real face may go on reacting.", "rev-vdW-DF2": 0.0, "r²SCAN+rVV10": 0.0, "optB88-vdW": 0.0, "RPBE": 0.0}, {"member": "[Cu(Me-amd)]2", "note": "Any metal from the precursor by itself grows at this compound face's rates, though it would soon cover the face, so such growth may be false. At 350 to 375 °C in r²SCAN+rVV10 the deposit rises in step with the precursor's dose, though the precursor alone deposits almost nothing. That run has only the shared steps, and may crowd the precursor's own O, N or Si differently, so either result may be false. As the precursor lands, a ligand already lets go of much of its hold on the metal, so its binding includes that, and its first barriers aren't those of the whole molecule. Whether a search finds such a form is partly chance, and can make similar precursors' binding differ by over 2 eV. The precursor's carbon has no sink in the model's main runs, so any that stays shuts the face, and limits the growth by assumption. A lack of deposition by the precursor alone, or a window's upper end, is therefore no sign that it's stable. In the other limit, if its carbon can also become graphite with no barrier, which may be too easy, the precursor alone first goes on depositing at 225 °C in rev-vdW-DF2. Only bare C atoms and chains become graphite, so any other fragments can jam the face, and delay that by over 100 K. Growth counts as self-limited at 325 °C in r²SCAN+rVV10, though it's unlimited at a lower temperature. Only thresholds tell the two apart, so it may still rise in step with the dose. Near or below the simulated amounts of Cl*, DFT's layers rebuild the face or react, so their saturation is unsure, and a real face may go on reacting.", "rev-vdW-DF2": 0.0, "r²SCAN+rVV10": 0.0, "optB88-vdW": 0.0, "RPBE": 0.0}, {"member": "[Cu(iPr-amd)]2", "note": "Any metal from the precursor by itself grows at this compound face's rates, though it would soon cover the face, so such growth may be false. As the precursor lands, a ligand already lets go of much of its hold on the metal, so its binding includes that, and its first barriers aren't those of the whole molecule. Whether a search finds such a form is partly chance, and can make similar precursors' binding differ by over 2 eV. The precursor's carbon has no sink in the model's main runs, so any that stays shuts the face, and limits the growth by assumption. A lack of deposition by the precursor alone, or a window's upper end, is therefore no sign that it's stable. In the other limit, if its carbon can also become graphite with no barrier, which may be too easy, the precursor alone first goes on depositing at 525 °C in rev-vdW-DF2. Only bare C atoms and chains become graphite, so any other fragments can jam the face, and delay that by over 100 K. Near or below the simulated amounts of Cl*, DFT's layers rebuild the face or react, so their saturation is unsure, and a real face may go on reacting.", "rev-vdW-DF2": 0.0, "r²SCAN+rVV10": 0.0, "optB88-vdW": 0.0, "RPBE": 0.0}, {"member": "[CuCl]3", "note": "For this halide the functionals may err downhill. rev-vdW-DF2's enthalpy of 1/4 [CuCl]4(g) → Cu(s) + 1/2 Cl2(g) at 25 °C is 0.72 eV, 28% under ωB97M-V's 1.00 (which uses the metal's measured sublimation), and optB88-vdW's is near it. So their growth, above all by the precursor alone, may be false or begin too cold. Any metal from the precursor by itself grows at this compound face's rates, though it would soon cover the face, so such growth may be false. In rev-vdW-DF2 CuCl's dose is over 10,000 times its vapour pressure at 50 °C, so it would probably just condense there. The model doesn't let it, so any growth there may be false. Near or below the simulated amounts of Cl*, DFT's layers rebuild the face or react, so their saturation is unsure, and a real face may go on reacting.", "rev-vdW-DF2": 0.0, "r²SCAN+rVV10": 0.0, "optB88-vdW": 0.0, "RPBE": 0.0}, {"member": "[CuI]3", "note": "For this halide the functionals may err downhill. rev-vdW-DF2's enthalpy of 1/4 [CuI]4(g) → Cu(s) + 1/2 I2(g) at 25 °C is 0.16 eV, 62% under ωB97M-V's 0.42 (which uses the metal's measured sublimation), and optB88-vdW's is near it. So their growth, above all by the precursor alone, may be false or begin too cold. Any metal from the precursor by itself grows at this compound face's rates, though it would soon cover the face, so such growth may be false. In rev-vdW-DF2 CuI's dose is over 10,000 times its vapour pressure at 50 to 175 °C, so it would probably just condense there. The model doesn't let it, so any growth there may be false. Near or below the simulated amounts of Cl*, DFT's layers rebuild the face or react, so their saturation is unsure, and a real face may go on reacting.", "rev-vdW-DF2": 0.0, "r²SCAN+rVV10": 0.0, "optB88-vdW": 0.0, "RPBE": 0.0}], "agreement": {"margin": 25.0, "all methods but RPBE": {"on_each_member's_sign": {"agree": 0, "disagree": 0, "too_close_to_tell": 11}, "on_each_pair's_order": {"agree": 0, "disagree": 0, "too_close_to_tell": 55}}, "all methods": {"on_each_member's_sign": {"agree": 0, "disagree": 0, "too_close_to_tell": 11}, "on_each_pair's_order": {"agree": 0, "disagree": 0, "too_close_to_tell": 55}}, "r²SCAN+rVV10 against rev-vdW-DF2": {"on_each_member's_sign": {"agree": 0, "disagree": 0, "too_close_to_tell": 11}, "on_each_pair's_order": {"agree": 0, "disagree": 0, "too_close_to_tell": 55}, "mean_difference": 0.0, "mean_absolute_difference_as_percent_of_the_mean_size": null, "mean_absolute_difference_in_changes_between_members_as_percent_of_their_mean_size": null}, "optB88-vdW against rev-vdW-DF2": {"on_each_member's_sign": {"agree": 0, "disagree": 0, "too_close_to_tell": 11}, "on_each_pair's_order": {"agree": 0, "disagree": 0, "too_close_to_tell": 55}, "mean_difference": 0.0, "mean_absolute_difference_as_percent_of_the_mean_size": null, "mean_absolute_difference_in_changes_between_members_as_percent_of_their_mean_size": null}, "RPBE against rev-vdW-DF2": {"on_each_member's_sign": {"agree": 0, "disagree": 0, "too_close_to_tell": 11}, "on_each_pair's_order": {"agree": 0, "disagree": 0, "too_close_to_tell": 55}, "mean_difference": 0.0, "mean_absolute_difference_as_percent_of_the_mean_size": null, "mean_absolute_difference_in_changes_between_members_as_percent_of_their_mean_size": null}}}]}